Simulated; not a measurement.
{"formula": "YAgF4", "space_group": "Pnma", "property": "electric field gradients and quadrupole couplings", "method": {"name": "r²SCAN", "program": "dft", "known_error": "In our tests on 74 crystals, 83 quadrupole couplings of various elements lay typically 10% from the measured ones, and within 25% four times in five, though small ones can be far off."}, "notes": ["The gradients are for atoms at rest. Vzz is the tensor's principal value of largest size. A site's number counts its element's sites in the structure's order.", "The remaining notes are on the crystal's structure and ground state.", "r²SCAN puts Cu's and Ag's filled d levels too high, so such a compound's gap is typically 1 to 2 eV too narrow, and can close."], "structure": {"cell": {"a": 5.818, "b": 3.562, "c": 15.075}, "sites": [["Ag", "4c", 0.2208, 0.25, 0.2066], ["Y", "4c", 0.2521, 0.25, 0.9381], ["F", "4c", 0.0115, 0.25, 0.0611], ["F", "4c", 0.0864, 0.25, 0.8055], ["F", "4c", 0.095, 0.25, 0.3641], ["F", "4c", 0.1391, 0.25, 0.5335]], "relaxed_in": "r²SCAN", "starting_structure": "a guess, made by putting other elements into another crystal's structure, and relaxing or resizing it with learned potentials"}, "values": {"sites": {"Ag": {"Vzz_1e21_V_per_m2": 2.45, "asymmetry": 0.61, "Vzz_axis": "along b"}, "Y": {"Vzz_1e21_V_per_m2": 2.42, "asymmetry": 0.37}, "F1": {"Vzz_1e21_V_per_m2": 1.64, "asymmetry": 0.7}, "F2": {"Vzz_1e21_V_per_m2": 1.42, "asymmetry": 0.2}, "F3": {"Vzz_1e21_V_per_m2": -3.95, "asymmetry": 0.46}, "F4": {"Vzz_1e21_V_per_m2": -2.72, "asymmetry": 0.51}}}, "ground_state": {"method": "r²SCAN", "program": "dft", "energy_above_hull_meV_per_atom": 0, "magnetic_order": "none"}, "notes_on_the_results": {"notes": ["By Löwdin's projections, Ag's d orbitals hold 9.97 electrons, and dxy + dx²−y² − (dxz + dyz)/2 − dz² is 0.00, with z along the axis of Vzz. These counts move charge from anions to cations, so they compare only between sites with like neighbours, and to about 0.03 electron. A positive imbalance makes Vzz more positive, but uneven p orbitals, which aren't counted, often outweigh it.", "The remaining notes are on the crystal's structure and ground state.", "An estimate puts this formula's other structure higher. It rests on a stored DFT result in the DFT code's r²SCAN."]}, "run_times": {"this_property": ["r²SCAN single point with electric field gradients (24 atoms, 120 k-points): 22 s on 4 vCPUs (AMD EPYC).", "r²SCAN single point (24 atoms, 120 k-points): 35 s on 4 vCPUs (AMD EPYC).", "Together these used 3.8 vCPU-minutes."]}}